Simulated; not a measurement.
{"formula": "FrRbCu2Te2", "space_group": "Cm", "property": "band gap", "method": {"name": "HSE06, without phonons or spin–orbit coupling, but for the values that name the coupling", "program": "dft", "known_error": "In our tests on 80 compounds of Cu or Ag, HSE06 missed the measured gap by 0.35 eV on average, and was usually too narrow."}, "notes": ["The change that spin–orbit coupling makes to the gap is from HSE06 made self-consistent with it.", "Coordinates of k are in the reciprocal axes of the conventional cell.", "The remaining notes are on the crystal's structure and ground state.", "Nearly all the compounds of Fr from which the hull is built are copies of like elements' compounds, so a missing competing phase is likelier than usual."], "structure": {"cell": {"a": 14.291, "b": 4.354, "c": 6.668, "beta": 102.93}, "sites": [["Fr", "2a", 0, 0, 0], ["Rb", "2a", 0.1946, 0, 0.5993], ["Cu", "2a", 0.3133, 0, 0.2176], ["Cu", "2a", 0.8784, 0, 0.379], ["Te", "2a", 0.4671, 0, 0.5148], ["Te", "2a", 0.7273, 0, 0.0753]], "relaxed_in": "r²SCAN+rVV10", "starting_structure": "a guess, made by putting other elements into another crystal's structure, with its cell estimated from like compounds, by learned potentials and a fit to DFT's volumes"}, "values": {"band_gap_eV": 1.25, "gap_type": "indirect", "valence_top_at": "zone-boundary point k = (1, 0, 0)", "conduction_bottom_at": "Γ", "least_direct_gap_eV": 1.3, "least_direct_gap_at": "Γ", "band_gap_with_spin_orbit_eV": 1.24, "gap_type_with_spin_orbit": "direct, or nearly so", "least_direct_gap_with_spin_orbit_eV": 1.24}, "ground_state": {"method": "r²SCAN+rVV10", "program": "dft", "energy_above_hull_meV_per_atom": 11, "band_gap_eV": 0.72, "band_gap_with_spin_orbit_eV": 0.72, "magnetic_order": "none"}, "run_times": {"this_property": ["HSE06 single point with band energies, 2 runs (6 atoms): 10 s (25 k-points, bands at 1 k-point) and 40 s (80 k-points, bands at 2 k-points) on 16 vCPUs (Intel Xeon).", "HSE06+SOC single point with band energies (6 atoms, 25 k-points, bands at 1 k-point): 3.7 min on 32 vCPUs (Intel Xeon).", "Together these used 2.2 vCPU-hours."]}}